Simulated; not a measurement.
{"formula": "CsKPbO3", "space_group": "C2/c", "property": "band gap", "method": {"name": "HSE06, without phonons or spin–orbit coupling, but for the values that name the coupling", "program": "dft", "known_error": "In our tests on 150 semiconductors to which it gave 1 to 4 eV, HSE06 missed the measured gap by 0.3 eV on average, and was up to about 1 eV too narrow in ionic ones."}, "notes": ["The change that spin–orbit coupling makes to the gap is from HSE06 made self-consistent with it."], "caution": "The crystal's structure or ground state is in some doubt; see the notes after the results.", "values": {"band_gap_eV": 2.86, "gap_type": "direct", "valence_top_at": "Γ", "conduction_bottom_at": "Γ", "least_direct_gap_eV": 2.86, "band_gap_with_spin_orbit_eV": 2.87, "least_direct_gap_with_spin_orbit_eV": 2.87}, "structure": {"cell": {"a": 6.503, "b": 12.722, "c": 6.103, "beta": 100.03}, "sites": [["Cs", "4e", 0, 0.243, 0.25], ["K", "4e", 0, 0.9165, 0.25], ["Pb", "4e", 0, 0.5544, 0.25], ["O", "4e", 0, 0.7145, 0.25], ["O", "8f", 0.2074, 0.4661, 0.4921]], "relaxed_in": "r²SCAN", "starting_structure": "a guess, made by putting other elements into another crystal's structure, and relaxing or resizing it with learned potentials"}, "ground_state": {"method": "r²SCAN", "program": "dft", "energy_above_hull_meV_per_atom": 0, "band_gap_eV": 1.82, "band_gap_with_spin_orbit_eV": 1.83, "magnetic_order": "none"}, "notes_on_the_results": {"notes": ["The remaining notes are on the crystal's structure and ground state.", "Learned potentials relaxed some other structures of this formula and put them higher, and DFT didn't calculate them, so one may still be lower."]}, "run_times": {"this_property": ["HSE06 single point with band energies, 2 runs (12 atoms): 6 s (3×3×3 k-mesh, bands at 1 k-point) and 21 s (36 k-points, bands at 5 k-points) on 16 vCPUs.", "HSE06+SOC single point with band energies (12 atoms, 3×3×3 k-mesh, bands at 1 k-point): 30 s on 16 vCPUs (AMD EPYC).", "Together these used 15 vCPU-minutes."]}}